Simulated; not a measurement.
{"series": "The clean faces of ScSi in Cmcm (63)", "what_changes": "the face and its ending", "about": "These values are gathered from the members' own records, and the series may have further members that aren't given here. A pair of members is compared in the methods that have both. The methods disagree on it if two put it in opposite orders, each by more than any stated margin, and it's otherwise too close to tell if one is within that margin. Signs are counted likewise. A percentage is null where the mean size is within the margin. Agreement between methods doesn't show that they're right.", "quantities": [{"quantity": "the surface energy, in J/m²", "methods_and_checks": ["Plane-wave PAW DFT, with no Hubbard U or spin–orbit coupling. rev-vdW-DF2 made the structures, and the other functionals are single points on those. Each energy had a search for lower electronic states, and is extrapolated to no smearing. optB88-vdW is close kin to rev-vdW-DF2, so their agreement shows little, and RPBE has no dispersion, which leaves layered and molecular crystals strained or unbound. Each slab is at least 12 Å thick, with the same ending on both sides and its middle held, and was shaken and relaxed in the face's smallest cell, so no larger reconstruction was searched. optB88-vdW and RPBE have spin on a slab only where rev-vdW-DF2 found a moment. Only up to nine faces with the smallest cells were tried, and none whose two sides can't be alike. Surface energies are at the middle of the range of chemical potentials, whose limits are where the film lies beside its neighbours among the solids that were calculated, by each functional's static energies. The indices are those of a cell with sides of 3.975, 9.870 and 3.658 Å. These surface energies and work functions haven't been checked against measurements."], "members": [{"member": "(010), ending 2, whose outer planes as cut, with their depths in Å, are Sc 0.0; Si 0.6; Si 2.2; Sc 2.7", "rev-vdW-DF2": 1.35, "r²SCAN+rVV10": 1.39, "optB88-vdW": 1.31, "RPBE": 1.03}, {"member": "(111), ending 4, whose outer planes as cut, with their depths in Å, are Si 0.0; Sc 0.1; Sc 0.7; Si 0.9", "rev-vdW-DF2": 1.44, "r²SCAN+rVV10": 1.47, "optB88-vdW": 1.36, "RPBE": 1.09}, {"member": "(001), whose outer planes as cut, with their depths in Å, are ScSi 0.0; ScSi 1.8; ScSi 3.7; ScSi 5.5", "rev-vdW-DF2": 1.59, "r²SCAN+rVV10": 1.64, "optB88-vdW": 1.51, "RPBE": 1.22}, {"member": "(131), ending 3, whose outer planes as cut, with their depths in Å, are Sc 0.0; Si 0.3; Si 0.4; Sc 0.7", "rev-vdW-DF2": 1.66, "r²SCAN+rVV10": 1.72, "optB88-vdW": 1.59, "RPBE": 1.32}, {"member": "(010), ending 4, whose outer planes as cut, with their depths in Å, are Si 0.0; Sc 0.6; Sc 2.8; Si 3.3", "rev-vdW-DF2": 1.81, "r²SCAN+rVV10": 1.9, "optB88-vdW": 1.68, "RPBE": 1.49}, {"member": "(201), whose outer planes as cut, with their depths in Å, are ScSi 0.0; ScSi 0.9; ScSi 1.7; ScSi 2.6", "rev-vdW-DF2": 1.81, "r²SCAN+rVV10": 1.88, "optB88-vdW": 1.74, "RPBE": 1.45}, {"member": "(021), ending 4, whose outer planes as cut, with their depths in Å, are Si 0.0; Sc 1.1; Sc 1.3; Si 2.4", "rev-vdW-DF2": 1.83, "r²SCAN+rVV10": 1.89, "optB88-vdW": 1.75, "RPBE": 1.45}, {"member": "(130), ending 4, whose outer planes as cut, with their depths in Å, are Si 0.0; Sc 0.4; Sc 0.8; Si 1.2", "rev-vdW-DF2": 1.86, "r²SCAN+rVV10": 1.89, "optB88-vdW": 1.8, "RPBE": 1.5}, {"member": "(131), ending 1, whose outer planes as cut, with their depths in Å, are Si2 0.0; Sc 0.4; Sc 1.7; Si2 2.1", "rev-vdW-DF2": 1.98, "r²SCAN+rVV10": 2.06, "optB88-vdW": 1.87, "RPBE": 1.63}, {"member": "(110), ending 1, whose outer planes as cut, with their depths in Å, are Si 0.0; Si 0.6; Sc 1.6; Sc 2.7", "rev-vdW-DF2": 1.99, "r²SCAN+rVV10": 2.1, "optB88-vdW": 1.9, "RPBE": 1.68}, {"member": "(110), ending 4, whose outer planes as cut, with their depths in Å, are Sc 0.0; Si 1.0; Si 1.6; Sc 2.7", "rev-vdW-DF2": 2.01, "r²SCAN+rVV10": 2.11, "optB88-vdW": 1.95, "RPBE": 1.68}, {"member": "(100), whose outer planes as cut, with their depths in Å, are Sc2Si2 0.0; Sc2Si2 2.0; Sc2Si2 4.0; Sc2Si2 6.0", "rev-vdW-DF2": 2.03, "r²SCAN+rVV10": 2.1, "optB88-vdW": 1.96, "RPBE": 1.68}, {"member": "(021), ending 1, whose outer planes as cut, with their depths in Å, are Sc 0.0; Sc 0.2; Si 1.3; Si 1.8", "rev-vdW-DF2": 2.04, "r²SCAN+rVV10": 2.06, "optB88-vdW": 1.98, "RPBE": 1.68}, {"member": "(111), ending 2, whose outer planes as cut, with their depths in Å, are Sc 0.0; Si 0.1; Si 1.9; Sc 2.0", "rev-vdW-DF2": 2.04, "r²SCAN+rVV10": 2.12, "optB88-vdW": 1.95, "RPBE": 1.67}, {"member": "(021), ending 2, whose outer planes as cut, with their depths in Å, are Sc 0.0; Si 1.1; Si 1.6; Sc 2.8", "rev-vdW-DF2": 2.05, "r²SCAN+rVV10": 2.15, "optB88-vdW": 1.96, "RPBE": 1.71}, {"member": "(130), ending 1, whose outer planes as cut, with their depths in Å, are Sc 0.0; Sc 0.4; Si 0.8; Si 2.1", "rev-vdW-DF2": 2.1, "r²SCAN+rVV10": 2.16, "optB88-vdW": 2.03, "RPBE": 1.75}, {"member": "(131), ending 2, whose outer planes as cut, with their depths in Å, are Sc 0.0; Sc 1.4; Si2 1.7; Sc 2.1", "rev-vdW-DF2": 2.13, "r²SCAN+rVV10": 2.21, "optB88-vdW": 2.06, "RPBE": 1.78}, {"member": "(021), ending 3, whose outer planes as cut, with their depths in Å, are Si 0.0; Si 0.5; Sc 1.6; Sc 1.8", "rev-vdW-DF2": 2.17, "r²SCAN+rVV10": 2.31, "optB88-vdW": 2.07, "RPBE": 1.88}, {"member": "(111), ending 1, whose outer planes as cut, with their depths in Å, are Sc 0.0; Sc 0.6; Si 0.7; Si 2.5", "rev-vdW-DF2": 2.23, "r²SCAN+rVV10": 2.32, "optB88-vdW": 2.17, "RPBE": 1.88}, {"member": "(130), ending 2, whose outer planes as cut, with their depths in Å, are Sc 0.0; Si 0.4; Si 1.7; Sc 2.1", "rev-vdW-DF2": 2.33, "r²SCAN+rVV10": 2.48, "optB88-vdW": 2.24, "RPBE": 2.0}, {"member": "(111), ending 3, whose outer planes as cut, with their depths in Å, are Si 0.0; Si 1.7; Sc 1.9; Sc 2.5", "rev-vdW-DF2": 2.34, "r²SCAN+rVV10": 2.5, "optB88-vdW": 2.24, "RPBE": 2.01}, {"member": "(110), ending 2, whose outer planes as cut, with their depths in Å, are Si 0.0; Sc 1.0; Sc 2.1; Si 3.1", "rev-vdW-DF2": 2.36, "r²SCAN+rVV10": 2.53, "optB88-vdW": 2.26, "RPBE": 2.03}, {"member": "(110), ending 3, whose outer planes as cut, with their depths in Å, are Sc 0.0; Sc 1.0; Si 2.1; Si 2.7", "rev-vdW-DF2": 2.41, "r²SCAN+rVV10": 2.49, "optB88-vdW": 2.38, "RPBE": 2.06}, {"member": "(130), ending 3, whose outer planes as cut, with their depths in Å, are Si 0.0; Si 1.3; Sc 1.7; Sc 2.1", "rev-vdW-DF2": 2.53, "r²SCAN+rVV10": 2.7, "optB88-vdW": 2.41, "RPBE": 2.23}, {"member": "(010), ending 3, whose outer planes as cut, with their depths in Å, are Si 0.0; Si 1.6; Sc 2.2; Sc 4.4", "rev-vdW-DF2": 2.57, "r²SCAN+rVV10": 2.78, "optB88-vdW": 2.44, "RPBE": 2.26}, {"member": "(010), ending 1, whose outer planes as cut, with their depths in Å, are Sc 0.0; Sc 2.2; Si 2.8; Si 4.4", "rev-vdW-DF2": 2.87, "r²SCAN+rVV10": 2.97, "optB88-vdW": 2.83, "RPBE": 2.45}], "agreement": {"margin": 0.03, "all methods": {"on_each_member's_sign": {"agree": 26, "disagree": 0}, "on_each_pair's_order": {"agree": 289, "disagree": 4, "too_close_to_tell": 32}}, "r²SCAN+rVV10 against rev-vdW-DF2": {"on_each_member's_sign": {"agree": 26, "disagree": 0}, "on_each_pair's_order": {"agree": 294, "disagree": 2, "too_close_to_tell": 29}, "mean_difference": 0.0923, "mean_absolute_difference_as_percent_of_the_mean_size": 4.5, "mean_absolute_difference_in_changes_between_members_as_percent_of_their_mean_size": 13.7}, "optB88-vdW against rev-vdW-DF2": {"on_each_member's_sign": {"agree": 26, "disagree": 0}, "on_each_pair's_order": {"agree": 301, "disagree": 0, "too_close_to_tell": 24}, "mean_difference": -0.0804, "mean_absolute_difference_as_percent_of_the_mean_size": 3.9, "mean_absolute_difference_in_changes_between_members_as_percent_of_their_mean_size": 7.5}, "RPBE against rev-vdW-DF2": {"on_each_member's_sign": {"agree": 26, "disagree": 0}, "on_each_pair's_order": {"agree": 296, "disagree": 0, "too_close_to_tell": 29}, "mean_difference": -0.343, "mean_absolute_difference_as_percent_of_the_mean_size": 16.7, "mean_absolute_difference_in_changes_between_members_as_percent_of_their_mean_size": 7.6}}}]}